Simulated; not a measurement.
{"formula": "Mn6GaAl", "space_group": "P4/mmm", "property": "plasma frequency and Fermi velocity", "method": {"name": "r²SCAN", "program": "The DFT code and BoltzTraP2 26.3.1", "known_error": "In our tests on 28 metals, its plasma frequencies missed the measured ones by 13% in the median and were mostly too high, most of all in the magnets Fe and FeSn, at 1.7 and 2.6 times the measured."}, "notes": ["BoltzTraP2 interpolated the bands from 598 irreducible k-points. The sums over the Fermi surface are at 300 K, without spin–orbit coupling. The plasma frequency is Drude's, unscreened. All electrons are taken to have one mean free path λ, which isn't calculated. Correlations that make electrons heavier are left out.", "These are the figures of the magnetic order that is given, and can change much with that order.", "The remaining notes are on the crystal's structure and ground state.", "r²SCAN can give a metal moments that are too large, or that the real one lacks, and can choose the wrong order.", "r²SCAN's large moments on Mn made several metals' volumes over 5% too large in our tests."], "caution": "The crystal's structure or ground state is in some doubt; see the notes after the results.", "structure": {"cell": {"a": 4, "c": 7.09}, "sites": [["Mn", "1a", 0, 0, 0], ["Mn", "1b", 0, 0, 0.5], ["Mn", "4i", 0, 0.5, 0.251], ["Ga", "1c", 0.5, 0.5, 0], ["Al", "1d", 0.5, 0.5, 0.5]], "relaxed_in": "r²SCAN", "starting_structure": "a guess, made by putting other elements into another crystal's structure, and relaxing or resizing it with learned potentials"}, "values": {"plasma_frequency_eV": 3.16, "rms_fermi_velocity_1e5_m_per_s": 2.89, "resistivity_times_mean_free_path_1e-16_ohm_m2": 14.9, "lowest_plasma_frequency_eV": 1.61, "highest_plasma_frequency_eV": 3.71, "resistivity_times_mean_free_path_along_best_axis_1e-16_ohm_m2": 11.2, "resistivity_times_mean_free_path_along_worst_axis_1e-16_ohm_m2": 44.0}, "ground_state": {"method": "r²SCAN", "program": "dft", "energy_above_hull_meV_per_atom": 40, "magnetic_order": "antiferromagnetic"}, "notes_on_the_results": {"notes": ["The plasma frequency is 3.71 eV in the ab plane and 1.61 along c, with a root mean square of 3.16. On their own k-mesh, these sums have 0.65 states per eV and atom at the Fermi level.", "The resistivity times λ is 11.2 × 10⁻¹⁶ Ω m² in the ab plane and 44.0 along c, with a harmonic mean of 14.9.", "The remaining notes are on the crystal's structure and ground state.", "Learned potentials relaxed some other structures of this formula and put them higher, and DFT didn't calculate them, so one may still be lower.", "In its magnetic order, a distortion shifts atoms by up to 0.09 Å, which is averaged out in the structure that is given."]}, "run_times": {"this_property": ["r²SCAN single point with band energies, 8 runs (16 atoms, 392 k-points, spin-polarised): from 35 s (bands at 45 k-points) to 95 s (bands at 320 k-points) on 16 vCPUs (AMD EPYC), summing to 10 min.", "BoltzTraP2, band interpolation and Boltzmann transport, 4 runs (16 atoms): from 4 s (24 bands, 45 irreducible k-points) to 8 s (24 bands, 598 irreducible k-points) on 4 vCPUs (Intel Xeon), summing to 22 s.", "Together these used 2.7 vCPU-hours."]}}